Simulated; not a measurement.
{"material": "R-3m PtCoO₂(01-12) on I-42d ZnGeP₂(101)", "family": "metals on semiconductors and insulators", "design": {"substrate": "ZnGeP2", "film": "PtCoO2", "fit": 1}, "method": "One abrupt interface between two stoichiometric slabs in vacuum, at 0 K, with the film strained to the substrate. Each crystal was relaxed beforehand in r²SCAN+rVV10 in VASP. The learned potential PET-MAD ranked its faces and endings, and with D3 chose the arrangement, and but for a ferromagnet set the film's thinning and inner displacements and each slab's far face, which DFT holds as they are. r²SCAN+rVV10 in our DFT code (PAW, 480 eV, dipole correction) relaxed up to 6 Å on each side of the interface, and the same atoms of each slab alone, for up to three pairs of endings. The values are those of the pair with the highest work of separation less what its two cuts cost in the potential. Band edges are those of the unstrained bulk crystals in HSE06, plus any spin–orbit shift from r²SCAN in VASP, lined up by the atoms' potentials in each slab's middle, and followed to the interface along any field there.", "check_against_measurements": {"summary": "The barriers were compared with published measurements on 249 pairs, whatever face was measured and with a pair's two barriers related by its measured gap, and were 0.45 eV off for electrons and 0.53 for holes (root mean square), with the largest misses on wide gaps. Their differences between two substrates under one metal beat predicting none, though for electrons only narrowly without the gaps of over 5 eV, but those between two metals on one substrate didn't: they were 0.44 eV off against 0.38, though 70% of those measured at 0.2 eV or more had the right sign. The works were compared with those of 62 pairs, mostly from liquid drops on ceramics or glass and then raised by 28% (the median by which the solid metals' calculated surface energies exceed their liquids' measured surface tensions), and were 0.76 J/m² too high on average, most of all on nitrides, SiC and diamond, and their differences were worse than predicting none (1.04 against 0.54 J/m²). The dipole is unchecked. Where two metals' barriers were calculated to differ by 0.65 eV or more, the measured difference was typically a third of that, so a ranking of metals is the calculation's, and may not hold in real contacts. The 25 electron barriers that were calculated at 0.6 eV or less, with 1.5 eV or more for holes, were 0.5 eV too low on average. About a fifth of the library was added after this comparison: most of its magnets, ordered alloys and semimetals, every crystal of over 24 atoms, and those with Pr, Nd or a noble gas. Eleven electron barriers with those metals, seven of them Cr's, were then 0.77 eV off, or 0.43 without Cr on BN, which was 2.2 eV too low. Three more were stopped unfinished.", "properties": {"electron barrier": {"bar": "missed, with an error in a change of substrate of 0.63 eV, against a bar of 0.40 and 1.31 for predicting no change", "least_change_taken_as_resolved": "0.65 eV"}, "hole barrier": {"bar": "missed, with an error in a change of substrate of 0.80 eV, against a bar of 0.40 and 1.71 for predicting no change", "least_change_taken_as_resolved": "0.8 eV"}}, "failed": {"a barrier's change between two metals on one substrate": "an error of 0.44 eV, against a bar of 0.40 and 0.38 for predicting no change", "work of separation": "an error in a change of 1.04 J/m², against a bar of 0.45 and 0.54 for predicting no change"}}, "warnings": ["ZnGeP₂'s bare levels, and so the dipole, are those of its partly filled plane, and may be far from a real surface's.", "Nothing tests whether the two crystals would react, or whether this interface could be grown. Other faces, endings or oxygen contents can give very different values."], "caution": "Some of these results are doubtful; see the notes after them.", "substrate": {"formula": "ZnGeP2", "space_group": "I-42d", "lattice_lengths_A": [5.432, 5.432, 10.681], "face": "(101)", "cells_in_the_ending": 2, "outer_planes_before_relaxing": "P, Zn₂ at 0.6 Å, P₂ at 1.2 Å, Ge₂ at 1.8 Å", "hse06_gap_eV": 1.87, "spin_orbit_coupling_included": true, "bare_ionisation_energy_eV": 5.22, "bare_electron_affinity_eV": 3.35}, "film": {"formula": "PtCoO2", "space_group": "R-3m", "lattice_lengths_A": [2.815, 2.815, 17.819], "face": "(01-12)", "cells_in_the_ending": 1, "outer_planes_before_relaxing": "O, PtCo at 0.5 Å, O at 1.1 Å, O at 2.4 Å", "bare_work_function_eV": 5.21}, "fit": "4 cells of PtCoO₂(01-12) on 2 of ZnGeP₂(101), with [2-1-10] along [010], in 65.1 Å² and 160 atoms; the film is strained by −2.7% and −3.5% in the plane and +2.8% along its normal", "values": {"electron_barrier_eV": 1.3, "hole_barrier_eV": 0.56, "work_of_separation_J_per_m2": 1.6, "shortest_distance_across_A": 2.06, "interface_dipole_eV": 0.55}, "standard_errors": {}, "definitions": {"electron_barrier_eV": "The substrate's conduction edge less the Fermi level.", "hole_barrier_eV": "The Fermi level less the substrate's valence edge.", "work_of_separation_J_per_m2": "The energy to part the interface into two relaxed slabs, with the film still strained.", "shortest_distance_across_A": "The shortest distance between an atom of the substrate and one of the film.", "interface_dipole_eV": "How far joining raises the film's levels against the substrate's, from where a common vacuum level puts them."}, "search": ["the learned potential PET-MAD, with D3's dispersion, relaxed 32 placings of 2 pairs of endings, and has a work of separation of 1.62 J/m² for this one", "ZnGeP₂(101) is made neutral by a partly filled outer plane, and ends, before relaxing and in 2 cells of its face, in P, Zn₂ at 0.6 Å, P₂ at 1.2 Å, Ge₂ at 1.8 Å", "PtCoO₂ ends, before relaxing and in one cell of its face, in O, PtCo at 0.5 Å, O at 1.1 Å, O at 2.4 Å"], "other_endings": ["in the same DFT with ZnGeP₂ ending in Zn, P at 0.6 Å, Zn at 1.2 Å, P₂ at 1.8 Å, which ranks 0.05 J/m² behind: electron barrier 1.14 eV, hole barrier 0.73 eV, dipole +0.47 eV and work of separation 1.46 J/m²"], "bonding": "shortest distance across 2.06 Å (O–Zn, the film's atom first); contacts within 1.17 times their covalent radii and 0.7 Å of both atoms' shortest: O–Zn 4.6 per nm² at 2.06–2.15 Å, Co–P 1.5 per nm² at 2.25 Å, Pt–P 3.1 per nm² at 2.34–2.47 Å, Co–Ge 3.1 per nm² at 2.54–2.64 Å, Pt–Zn 3.1 per nm² at 2.65–2.73 Å", "structure": {"cell_A": [[5.432, 0.0, 0.0], [0.0, 11.983, 0.0], [0.0, 0.0, 50.4]], "symbols": "P Zn Zn P P Ge Ge P P Ge Ge P P Zn Zn P P Zn Zn P P Ge Ge P P Ge Ge P P Zn Zn P P Zn Zn P P Ge Ge P P Ge Ge P P Zn Zn P P Zn Zn P P Ge Ge P P Ge Ge P P Zn Zn P P Zn Zn P P Ge Ge P P Ge Ge P P Zn Zn P O Co Pt O O Co Pt O O Co Pt O O Co Pt O O Co Pt O O Co Pt O O Co Pt O O Co Pt O O Co Pt O O Co Pt O O Co Pt O O Co Pt O O Co Pt O O Co Pt O O Co Pt O O Co Pt O O Co Pt O O Co Pt O O Co Pt O O Co Pt O", "substrate_atoms": 80, "positions_from_the_learned_potential_A": [[2.01, 6.75, 7.52], [2.53, 9.03, 8.24], [4.59, 2.89, 8.4], [1.41, 11.15, 8.29], [3.67, 5.38, 8.43], [2.89, 1.03, 8.93], [0.17, 6.79, 9.1], [4.35, 8.73, 9.64], [1.25, 2.7, 9.64], [0.15, 10.63, 10.21], [2.55, 4.55, 10.35], [4.06, 0.31, 10.88], [1.3, 6.33, 11.05], [5.4, 2.1, 11.53], [2.8, 8.16, 11.45], [1.37, 9.94, 12.11], [4.01, 3.92, 12.09], [2.73, 11.73, 12.72], [5.36, 5.71, 12.78], [1.36, 1.57, 13.35], [4.07, 7.56, 13.35], [2.72, 3.36, 13.93], [0.0, 9.36, 13.93], [4.1, 11.16, 14.54], [1.38, 5.17, 14.54], [0.0, 0.98, 15.14], [2.72, 6.98, 15.14], [4.07, 2.78, 15.73], [1.36, 8.77, 15.73], [0.0, 4.6, 16.35], [2.72, 10.59, 16.35], [1.34, 0.41, 16.96], [4.05, 6.4, 16.96], [2.72, 2.22, 17.56], [0.0, 8.21, 17.56], [1.36, 4.03, 18.19], [4.07, 10.02, 18.19], [2.72, 5.83, 18.77], [0.0, 11.82, 18.77], [4.1, 1.64, 19.38], [1.38, 7.63, 19.38], [0.0, 3.45, 19.98], [2.72, 9.44, 19.98], [4.07, 5.24, 20.57], [1.36, 11.23, 20.57], [0.0, 7.06, 21.19], [2.72, 1.07, 21.19], [1.34, 2.87, 21.8], [4.05, 8.86, 21.8], [2.72, 4.68, 22.41], [0.0, 10.67, 22.41], [1.36, 6.49, 23.03], [4.07, 0.5, 23.03], [2.72, 8.29, 23.62], [0.0, 2.3, 23.62], [4.1, 4.1, 24.22], [1.38, 10.1, 24.22], [0.0, 5.91, 24.83], [2.72, 11.9, 24.83], [4.07, 7.7, 25.41], [1.36, 1.71, 25.41], [0.02, 9.5, 26.09], [2.73, 3.5, 26.04], [1.4, 5.35, 26.56], [4.06, 11.3, 26.66], [2.67, 7.22, 27.24], [5.4, 1.16, 27.22], [1.3, 8.95, 28.03], [4.02, 2.92, 27.91], [2.72, 10.73, 28.51], [5.43, 4.75, 28.27], [4.24, 6.65, 28.89], [1.47, 0.63, 28.94], [0.08, 8.34, 30.01], [2.88, 2.31, 29.95], [3.9, 9.99, 30.43], [1.43, 4.17, 30.05], [0.13, 11.75, 30.57], [2.94, 5.93, 30.58], [5.15, 3.35, 31.09], [4.29, 11.12, 42.88], [2.93, 10.06, 42.28], [4.29, 0.97, 42.23], [4.29, 8.87, 41.72], [2.93, 10.53, 40.48], [4.29, 9.41, 39.9], [2.93, 0.42, 39.85], [2.93, 8.3, 39.29], [4.29, 9.97, 38.08], [2.93, 8.84, 37.49], [4.29, 11.84, 37.49], [4.29, 7.72, 36.88], [2.94, 9.39, 35.68], [4.31, 8.28, 35.07], [2.93, 11.28, 35.12], [2.91, 1.16, 34.47], [4.35, 8.84, 33.26], [2.89, 1.71, 32.56], [4.25, 10.74, 32.7], [4.29, 0.64, 31.99], [4.29, 5.12, 42.88], [2.93, 4.07, 42.28], [4.29, 6.96, 42.23], [4.29, 2.88, 41.72], [2.93, 4.54, 40.48], [4.29, 3.42, 39.9], [2.93, 6.42, 39.85], [2.93, 2.31, 39.29], [4.29, 3.97, 38.08], [2.93, 2.85, 37.49], [4.29, 5.85, 37.49], [4.29, 1.73, 36.9], [2.92, 3.41, 35.68], [4.27, 2.27, 35.1], [2.93, 5.29, 35.08], [2.95, 7.17, 34.48], [4.2, 2.82, 33.33], [2.97, 7.73, 32.71], [4.28, 4.72, 32.74], [4.28, 6.6, 32.05], [1.57, 11.12, 42.88], [0.21, 10.06, 42.28], [1.57, 0.97, 42.23], [1.57, 8.87, 41.72], [0.21, 10.53, 40.48], [1.57, 9.41, 39.9], [0.21, 0.42, 39.85], [0.21, 8.3, 39.29], [1.57, 9.97, 38.08], [0.21, 8.84, 37.49], [1.57, 11.84, 37.49], [1.57, 7.72, 36.88], [0.22, 9.39, 35.68], [1.58, 8.28, 35.06], [0.2, 11.28, 35.11], [0.2, 1.15, 34.5], [1.59, 8.85, 33.24], [0.16, 1.8, 32.64], [1.54, 10.76, 32.76], [1.48, 0.63, 32.05], [1.57, 5.12, 42.88], [0.21, 4.07, 42.28], [1.57, 6.96, 42.23], [1.57, 2.88, 41.72], [0.21, 4.54, 40.48], [1.57, 3.42, 39.9], [0.21, 6.42, 39.85], [0.21, 2.31, 39.29], [1.57, 3.97, 38.08], [0.21, 2.85, 37.49], [1.57, 5.85, 37.49], [1.57, 1.73, 36.89], [0.2, 3.41, 35.69], [1.56, 2.28, 35.08], [0.22, 5.3, 35.11], [0.23, 7.16, 34.44], [1.56, 2.83, 33.28], [0.27, 7.73, 32.51], [1.59, 4.74, 32.73], [1.68, 6.62, 32.01]], "relaxed_positions_A": [[2.01, 6.75, 7.52], [2.53, 9.03, 8.24], [4.59, 2.89, 8.4], [1.41, 11.15, 8.29], [3.67, 5.38, 8.43], [2.89, 1.03, 8.93], [0.17, 6.79, 9.1], [4.35, 8.73, 9.64], [1.25, 2.7, 9.64], [0.15, 10.63, 10.21], [2.55, 4.55, 10.35], [4.06, 0.31, 10.88], [1.3, 6.33, 11.05], [5.4, 2.1, 11.53], [2.8, 8.16, 11.45], [1.37, 9.94, 12.11], [4.01, 3.92, 12.09], [2.73, 11.73, 12.72], [5.36, 5.71, 12.78], [1.36, 1.57, 13.35], [4.07, 7.56, 13.35], [2.72, 3.36, 13.93], [0.0, 9.36, 13.93], [4.1, 11.16, 14.54], [1.38, 5.17, 14.54], [0.0, 0.98, 15.14], [2.72, 6.98, 15.14], [4.07, 2.78, 15.73], [1.36, 8.77, 15.73], [0.0, 4.6, 16.35], [2.72, 10.59, 16.35], [1.34, 0.41, 16.96], [4.05, 6.4, 16.96], [2.72, 2.22, 17.56], [0.0, 8.21, 17.56], [1.36, 4.03, 18.19], [4.07, 10.02, 18.19], [2.72, 5.83, 18.77], [0.0, 11.82, 18.77], [4.1, 1.64, 19.38], [1.38, 7.63, 19.38], [0.0, 3.45, 19.98], [2.72, 9.44, 19.98], [4.07, 5.24, 20.57], [1.36, 11.23, 20.57], [0.0, 7.06, 21.19], [2.72, 1.07, 21.19], [1.34, 2.87, 21.8], [4.05, 8.86, 21.8], [2.72, 4.68, 22.41], [0.0, 10.67, 22.41], [1.36, 6.49, 23.03], [4.07, 0.5, 23.03], [2.72, 8.29, 23.62], [0.0, 2.3, 23.62], [4.1, 4.1, 24.22], [1.38, 10.1, 24.22], [0.0, 5.91, 24.83], [2.72, 11.9, 24.83], [4.07, 7.7, 25.41], [1.36, 1.71, 25.41], [0.02, 9.49, 26.08], [2.73, 3.49, 26.03], [1.4, 5.34, 26.56], [4.04, 11.28, 26.67], [2.67, 7.21, 27.25], [5.4, 1.14, 27.2], [1.28, 8.93, 28.04], [4.02, 2.89, 27.91], [2.69, 10.7, 28.51], [5.4, 4.74, 28.25], [4.23, 6.63, 28.92], [1.42, 0.6, 28.96], [0.07, 8.33, 30.04], [2.87, 2.28, 29.96], [3.82, 9.92, 30.46], [1.42, 4.15, 29.99], [0.12, 11.69, 30.6], [2.94, 5.84, 30.6], [5.16, 3.39, 31.07], [4.3, 11.16, 42.91], [2.94, 10.11, 42.31], [4.3, 1.01, 42.26], [4.3, 8.91, 41.75], [2.94, 10.58, 40.51], [4.3, 9.45, 39.93], [2.94, 0.47, 39.88], [2.94, 8.34, 39.31], [4.3, 10.01, 38.1], [2.94, 8.89, 37.52], [4.3, 11.88, 37.51], [4.3, 7.77, 36.91], [2.95, 9.43, 35.7], [4.33, 8.31, 35.08], [2.94, 11.32, 35.13], [2.92, 1.19, 34.5], [4.36, 8.86, 33.27], [2.89, 1.74, 32.54], [4.27, 10.77, 32.73], [4.3, 0.66, 31.99], [4.3, 5.17, 42.91], [2.94, 4.12, 42.31], [4.3, 7.0, 42.26], [4.3, 2.92, 41.75], [2.94, 4.58, 40.51], [4.3, 3.46, 39.93], [2.94, 6.46, 39.88], [2.94, 2.35, 39.31], [4.3, 4.02, 38.1], [2.94, 2.9, 37.52], [4.3, 5.89, 37.51], [4.3, 1.77, 36.93], [2.93, 3.45, 35.7], [4.28, 2.3, 35.11], [2.95, 5.33, 35.1], [2.96, 7.2, 34.48], [4.22, 2.85, 33.34], [2.99, 7.77, 32.69], [4.31, 4.75, 32.77], [4.3, 6.63, 32.07], [1.58, 11.16, 42.91], [0.22, 10.11, 42.31], [1.58, 1.01, 42.26], [1.58, 8.91, 41.75], [0.23, 10.58, 40.51], [1.58, 9.45, 39.93], [0.22, 0.47, 39.88], [0.23, 8.34, 39.31], [1.58, 10.01, 38.1], [0.23, 8.89, 37.52], [1.58, 11.88, 37.51], [1.59, 7.77, 36.91], [0.24, 9.43, 35.7], [1.59, 8.32, 35.07], [0.22, 11.31, 35.13], [0.21, 1.19, 34.52], [1.6, 8.88, 33.24], [0.17, 1.83, 32.64], [1.56, 10.8, 32.74], [1.5, 0.67, 32.02], [1.58, 5.17, 42.91], [0.22, 4.12, 42.31], [1.58, 7.0, 42.26], [1.58, 2.92, 41.75], [0.23, 4.58, 40.51], [1.58, 3.46, 39.93], [0.22, 6.46, 39.88], [0.23, 2.35, 39.31], [1.58, 4.02, 38.1], [0.23, 2.9, 37.52], [1.58, 5.89, 37.51], [1.58, 1.77, 36.92], [0.21, 3.44, 35.71], [1.57, 2.31, 35.09], [0.23, 5.34, 35.15], [0.25, 7.19, 34.48], [1.57, 2.86, 33.3], [0.28, 7.76, 32.5], [1.61, 4.77, 32.78], [1.69, 6.64, 32.02]], "largest_force_eV_per_A": 0.049}, "notes_on_the_results": {"known_limit": "The crystals have begun to react or mix, which the values include, where atoms have lost at least half of their shortest bonds to their own crystal and are bonded to the other: 1 P of ZnGeP₂ (from Zn to Co). Against measurements of liquid metals on crystals with a gap, this method's works of separation did worse than predicting no change. They are those of ideal, clean faces, and can be many times the measured ones, above all on diamond, SiC and nitrides. Where a line on other endings gives only their values, their warnings weren't printed. Such an ending may have a field, charge in its bands, next to no gap or rearranged atoms, as about half of those in a test of junctions did. Our DFT code often warns that a k-mesh, which is shifted off Γ, lacks the crystal's symmetry. For 107 bulk crystals with that warning, the HSE06 gaps were within 0.1 eV of VASP's. Its effect on the slabs is untested. ", "warnings": ["The interface has rearranged, moving an atom of P in ZnGeP₂ by 2.0 Å. The work includes that, and another search could end elsewhere."]}, "run_times": ["structure search with the learned potential PET-MAD and D3 (160 atoms): 461 s on 16 vCPUs (AMD EPYC).", "r²SCAN+rVV10 potentials and edges of a bulk crystal in our DFT code (8 atoms): 5 s on 16 vCPUs (AMD EPYC).", "HSE06 band edges of a bulk crystal in our DFT code (8 atoms): 21 s on 16 vCPUs (AMD EPYC).", "r²SCAN+rVV10 relaxation of a slab in our DFT code, 5 runs (80 to 160 atoms): 63 to 679 s each on 16 vCPUs (AMD EPYC).", "r²SCAN+rVV10 single point of a slab in our DFT code, 2 runs (160 atoms): 218 to 385 s each on 60 vCPUs (AMD EPYC).", "r²SCAN+rVV10 single point of a slab in our DFT code, 3 runs (80 atoms): 56 to 197 s each on 16 vCPUs (AMD EPYC, Intel Xeon)."]}